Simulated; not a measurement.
{"material": "amorphous Ge₃₆Ga₁₃Te₄₀.₈Se₁₀.₂", "family": "chalcogenide glasses", "design": {"Ge": 36, "As": 0, "Sb": 0, "Si": 0, "Ga": 13, "chalcogens": {"Te": 80, "Se": 20}}, "nominal_atomic_percent": {"Ge": 36, "Ga": 13, "Te": 40.8, "Se": 10.2}, "method": "One small cell of this glass, which a learned potential quenched from the melt. r²SCAN-D3 in the DFT code relaxed the atoms without spin, in a cell whose volume the potential had set, and HSE06 was run on the result. A gap lies between a cell's highest filled and lowest empty levels at Γ. The gap without tail states leaves about four orbitals per hundred atoms out of each band. The formation energy is from the elements' crystals, with no correction. The quench is many orders of magnitude faster than any real melt's, and the glass has no hydrogen or pores, so a deposited film may be denser or lighter. This composition may crystallise or unmix when it is really melted. In tests r²SCAN-D3 lowered the potential's resting cells by 20 to 75 meV/atom, so the potential's structures are approximate.", "check_against_measurements": "None of these values has been checked against measurements.", "atoms_in_the_cell": {"Ga": 10, "Ge": 29, "Se": 8, "Te": 32}, "shows_crystalline_order": false, "formation_energy_ev_per_atom": -0.076, "r2scan_gap_ev": 0.62, "r2scan_gap_without_tail_states_ev": 1.283, "hse06_gap_ev": 0.904, "hse06_gap_without_tail_states_ev": 1.627, "relaxation": {"converged": true, "steps": 16, "energy_change_ev": -2.717, "largest_force_left_ev_per_angstrom": 0.047}, "structure_from_the_learned_potential": {"cubic_cell_side_angstrom": 13.414, "positions_angstrom": {"Ga": [[6.444, 1.382, 8.436], [7.376, 8.94, 11.153], [11.798, 2.528, 9.117], [10.565, 6.103, 10.361], [9.444, 12.894, 2.59], [0.787, 7.058, 9.203], [7.732, 11.201, 8.113], [3.136, 3.727, 0.441], [3.002, 10.581, 3.31], [2.348, 6.863, 11.062]], "Ge": [[1.726, 0.728, 11.91], [0.579, 10.75, 10.019], [8.474, 2.869, 11.161], [12.648, 12.828, 2.989], [5.995, 11.664, 1.19], [2.831, 7.98, 0.917], [8.48, 5.894, 0.594], [3.034, 1.007, 2.434], [12.632, 11.047, 1.111], [6.651, 5.657, 3.443], [4.536, 4.849, 7.238], [0.876, 2.118, 5.855], [0.682, 4.572, 5.619], [5.115, 9.025, 10.168], [8.849, 9.381, 2.491], [0.154, 10.016, 6.115], [11.531, 1.511, 12.477], [10.647, 9.173, 8.579], [5.092, 7.654, 2.172], [1.24, 0.423, 4.103], [6.742, 2.405, 1.767], [2.546, 1.792, 7.614], [4.995, 0.01, 10.052], [10.599, 5.806, 4.131], [7.375, 7.237, 7.699], [4.969, 7.271, 8.308], [6.692, 1.984, 12.722], [3.71, 8.416, 6.36], [12.981, 5.863, 7.43]], "Se": [[1.402, 2.092, 1.009], [10.08, 1.177, 10.354], [7.336, 3.52, 9.174], [5.118, 9.473, 3.781], [8.443, 4.067, 2.444], [8.257, 6.855, 10.059], [10.988, 4.751, 8.355], [1.699, 8.97, 7.884]], "Te": [[6.89, 8.813, 0.439], [12.905, 12.437, 12.181], [1.106, 8.883, 2.729], [2.371, 4.056, 8.859], [9.084, 10.774, 10.367], [9.896, 11.129, 0.628], [3.012, 5.949, 5.268], [7.359, 5.154, 6.051], [10.516, 7.334, 1.797], [8.276, 9.323, 6.372], [12.147, 11.364, 8.047], [12.222, 8.108, 10.741], [4.828, 6.102, 10.83], [6.946, 0.131, 3.168], [10.302, 4.496, 12.428], [3.243, 12.041, 1.054], [5.133, 11.13, 8.456], [11.774, 7.683, 5.98], [1.529, 5.815, 13.386], [10.815, 11.763, 4.577], [12.952, 4.79, 3.322], [6.791, 12.821, 12.222], [4.35, 2.684, 11.752], [12.029, 1.383, 6.806], [4.855, 1.994, 6.373], [2.175, 13.168, 9.233], [11.146, 1.457, 2.186], [3.003, 9.419, 11.895], [4.637, 3.742, 2.658], [8.353, 0.111, 7.185], [2.408, 11.963, 5.514], [0.116, 2.842, 11.074]]}}, "structure_relaxed_by_dft": {"cubic_cell_side_angstrom": 13.414, "positions_angstrom": {"Ga": [[6.42, 1.302, 8.702], [7.365, 8.935, 10.937], [11.73, 2.444, 9.169], [10.486, 6.171, 10.191], [9.395, 12.982, 2.753], [0.655, 6.997, 9.169], [7.751, 11.393, 8.087], [3.242, 3.773, 0.607], [3.157, 10.495, 3.212], [2.442, 6.736, 10.824]], "Ge": [[1.663, 0.895, 12.036], [0.265, 11.087, 9.947], [8.367, 2.964, 11.189], [12.609, 12.547, 2.856], [6.002, 11.594, 1.256], [3.156, 8.006, 0.67], [8.535, 6.281, 0.903], [3.129, 1.023, 2.676], [12.496, 10.895, 0.89], [8.207, 5.893, 3.674], [4.33, 4.47, 7.398], [0.63, 1.792, 5.791], [0.513, 4.29, 5.532], [5.101, 9.287, 9.995], [9.185, 9.58, 2.552], [0.141, 9.973, 6.04], [11.26, 1.522, 12.716], [10.456, 9.102, 8.553], [5.359, 7.586, 1.939], [1.21, 0.111, 4.018], [6.852, 2.592, 1.965], [2.233, 1.642, 7.597], [5.048, 0.016, 10.454], [10.795, 6.206, 3.86], [7.138, 7.353, 7.559], [4.796, 7.512, 8.336], [6.757, 2.085, 12.91], [3.337, 8.139, 6.315], [12.912, 5.701, 7.353]], "Se": [[1.495, 2.225, 1.219], [9.964, 1.249, 10.504], [7.316, 3.568, 9.199], [5.373, 9.547, 3.424], [8.761, 3.557, 3.029], [8.16, 6.889, 9.812], [10.893, 4.659, 8.33], [1.552, 8.937, 7.88]], "Te": [[7.29, 8.586, 0.14], [12.772, 12.642, 12.218], [1.432, 8.699, 2.494], [2.116, 3.83, 8.928], [9.114, 10.802, 10.305], [9.824, 11.365, 0.612], [2.861, 5.576, 5.316], [7.42, 5.211, 6.134], [10.91, 7.647, 1.584], [8.228, 9.395, 6.398], [11.942, 11.341, 7.915], [12.174, 8.022, 10.779], [4.855, 5.939, 10.46], [6.756, 0.118, 3.091], [10.008, 4.716, 12.325], [3.339, 12.194, 1.125], [5.173, 11.462, 8.541], [11.648, 7.566, 5.973], [1.738, 5.889, 13.296], [10.74, 11.208, 4.336], [12.84, 4.732, 3.228], [7.076, 12.992, 12.377], [4.501, 2.897, 11.922], [11.665, 1.451, 6.73], [4.655, 1.746, 6.586], [2.018, 13.107, 9.355], [11.245, 1.358, 2.789], [2.94, 9.377, 11.585], [4.932, 4.179, 2.585], [8.306, 0.29, 7.129], [2.522, 11.737, 5.47], [13.235, 2.898, 11.338]]}}, "run_times": ["a learned potential's quench at 0.5 K/ps in LAMMPS, 4 melts to a run, 4 runs (399 to 400 atoms): 5,098 to 5,208 s each on 4 vCPUs (AMD EPYC).", "a learned potential's quench of 6 small cells in LAMMPS (78 atoms): 213 s on 4 vCPUs (AMD EPYC).", "r²SCAN-D3 relaxation, 6 runs (78 to 79 atoms): 127 to 417 s each on 16 vCPUs (AMD EPYC, Intel Xeon).", "r²SCAN-D3 single point, 6 runs (78 to 79 atoms): 8 to 15 s each on 16 vCPUs (AMD EPYC, Intel Xeon).", "HSE06 single point, 6 runs (78 to 79 atoms): 26 to 72 s each on 16 vCPUs (AMD EPYC, Intel Xeon)."]}